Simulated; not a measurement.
{"property": "binding of a point defect to a dislocation", "host": "Ag", "host_structure": "fcc", "dislocation": "1/2⟨110⟩ edge dislocation", "burgers_vector": "1/2⟨110⟩, 2.87 Å long", "line": "⟨112⟩", "glide_plane": "{111}", "defect": "interstitial S", "series": ["Interstitials at the 1/2⟨110⟩ edge dislocation in Ag, by defect", "Interstitial S at the dislocations of Ag, by dislocation", "Interstitial S at the 1/2⟨110⟩ edge dislocation in fcc elements, by host"], "definition": "The defect's energy in the perfect crystal less that at its best place found at the core, each over the same cell without it, so that a positive value means attraction. The defect is defined by the atoms added and removed, and may take any shape.", "cell": "A periodic cell of 744 atoms, 9.9 Å long along the line, has two straight dislocations of opposite sign. Each lies 25 Å from the nearest other, and the cell was strained to cancel its mean normal stresses across the line, which leaves shear stresses of up to 0.5 GPa. Like dislocations repeat every 45 Å on a glide plane, which makes a split or spread core narrower than a lone one. One dislocation takes the defect.", "method": "Plane-wave PAW DFT in our DFT code, at 0 K, with no vibrations or spin–orbit coupling. Every run has a cutoff of 330 eV (the middle of its fade, and below the program's default for many elements), with our DFT code's larger frozen core for Ag, and Gaussian smearing of 0.25 eV. PBEsol relaxed the structures, at its own lattice. The values in r²SCAN and RPBE are single points on those, scaled to each one's own volume. Each supercell's energy follows our DFT code's search for lower electronic states, magnetic ones included. The reference is a perfect supercell of 288 atoms with the same length along the line. Forces are under 0.02 eV/Å, with the atoms over 11 Å across the line from the defect held, on a 1×1×2 k-mesh that is shifted by a quarter step. Half-shifted meshes of 2×2×6 and 3×3×6 in the two cells, run from the same moments with no new search, change PBEsol's binding by -0.02 eV, which is added to each method's value. They also decide between places within 0.08 eV.", "search": "At the core the learned potential PET-MAD made 72 relaxations, from unlike hollows and other places and from random leaps. DFT relaxed 4 structures: the lowest of those. The perfect crystal was searched likewise, with 1 in DFT.", "known_errors": "This kind of calculation narrowly missed its check against measurements. r²SCAN gave 9 of 13 bindings within a factor of 1.5 (median error 18%), while H in Al, N in Fe, O in Ta and Ag in Al were 36 to 70% too weak. Differences between like cases had 13 of 16 signs right, but a median error of 53%, where 50% was allowed. That covers only the hosts Al, Fe, Ni, Cu, Ag, Ta and W. In a test with embedded-atom potentials, this cell bound a vacancy 16% more strongly in Al and 26% more strongly in Cu than a cell over twice as wide. In 5 DFT repeats, a line at least half as long again changed the binding by 0.015 eV (3%) on average. In 11 random cases, a search twice as wide and from another seed changed none by over 0.03 eV (3%). On nine bindings in Al, Cu, Mo and W, eight of them in smaller cells, r²SCAN in VASP differed by 0.012 eV (2%) on average, and by at most 0.035 eV (9%). On 27 in Al, Nb and Ta it differed by 0.029 eV (4%) on average, and most for Fe, whose moments differed too: by 0.12 eV (14%) in Ta, and by 0.23 eV in Nb, where our DFT code found no binding. In 58 tests of r²SCAN, PBEsol and RPBE on small cells, these settings gave forces within 0.5% of those at 600 eV with the default cores.", "binding_energy_eV": {"PBEsol": 1.19, "r²SCAN": 1.13, "RPBE": 0.91}, "agreement": "All find attraction. They span 0.28 eV, or 26% of their mean size.", "by_place": {"about": "PBEsol's binding at each unlike place that it relaxed, on the relaxations' mesh, plus the finer meshes' change of the best place's binding. So the other rows can be 0.1 eV off.", "columns": ["x from the core's middle (Å)", "y", "the clean site's volume (% over the crystal's)", "nearest atoms", "binding (eV)"], "rows": [[-4.3, 2.0, 4.3, "6 Ag at 2.37–2.75 Å", 1.19], [-4.9, 1.4, 2.6, "5 Ag at 2.37–2.52 Å", 1.19]]}, "structures_in_PBEsol": {"about": "Of the main states. Atoms are given in Å from the guest, with z along the line, and at the core y normal to {111}. The crystal's nearest neighbours are 2.87 Å apart. An interstitial's clean site is the six nearest atoms of the clean cell. A Löwdin charge depends on its basis, and suits only a comparison of the two places.", "clean_core": {"atoms_unlike_the_crystal's_by_common_neighbour_analysis_in_4.96_ang_of_line": {"hcp": 12, "other": 9}}, "at_the_core": {"ang_from_the_core's_middle": 4.8, "side": "away from the extra half-plane (stretched)", "clean_site's_Voronoi_volume_percent_over_the_crystal's": 4.3, "nearest_atoms": "6 Ag at 2.37–2.75 Å", "host_atoms_that_moved_over_0.3_bonds": 1, "Lowdin_charge_e": -0.72, "moment_added_to_the_cell_muB": 0.0, "atoms": ["S 0.00 0.00 0.00", "Ag 1.80 -0.63 1.41", "Ag -0.81 -0.60 -2.17", "Ag -2.26 -0.49 0.80", "Ag 1.44 1.85 -0.88", "Ag -0.16 1.82 1.74", "Ag -1.80 1.86 -0.92", "Ag -1.09 -2.86 -0.24", "Ag 2.99 -0.50 -1.34", "Ag 1.65 -2.88 -0.32", "Ag -0.12 -0.49 3.59", "Ag 0.28 -2.91 2.20", "Ag -0.21 1.80 -3.42", "Ag 2.98 1.83 1.74", "Ag -3.59 -0.40 -1.76", "Ag -0.14 4.08 -0.10", "Ag 0.31 -2.98 -2.78", "Ag 1.45 -0.50 -3.84", "Ag -3.29 1.96 1.59"]}, "in_the_perfect_crystal": {"nearest_atoms": "6 Ag at 2.37–2.38 Å", "host_atoms_that_moved_over_0.3_bonds": 0, "Lowdin_charge_e": -0.69, "moment_added_to_the_cell_muB": 0.0, "atoms": ["S 0.00 0.00 0.00", "Ag 0.00 -1.40 -1.92", "Ag 0.00 1.40 1.92", "Ag 1.69 1.39 -0.95", "Ag -1.70 1.38 -0.94", "Ag -1.69 -1.38 0.96", "Ag 1.70 -1.37 0.96", "Ag 0.00 1.17 -3.29", "Ag 0.00 -1.17 3.30", "Ag -2.89 -1.18 -1.65", "Ag 2.90 -1.18 -1.66", "Ag 2.90 1.19 1.66", "Ag -2.90 1.18 1.67", "Ag 0.00 -3.55 0.02", "Ag 0.00 3.56 -0.02"]}}, "run_times": ["PBEsol relaxation of the host alone in the dipole's cell, with a search for lower electronic states, in our DFT code (744 atoms): 207 s on one H200.", "a search of a defect's sites and shapes, with the learned potential PET-MAD, 2 runs (288 to 744 atoms): 328 to 741 s each on 16 vCPUs (Intel Xeon).", "PBEsol relaxation of the defect in the dipole's cell, with a search for lower electronic states, in our DFT code, 4 runs (745 atoms): 207 to 217 s each on one H100.", "PBEsol relaxation of the host after the guest has left, in the dipole's cell, with a search for lower electronic states, in our DFT code (744 atoms): 223 s on one H100.", "PBEsol single point of the host alone in the dipole's cell, on a finer mesh, in our DFT code (744 atoms): 96 s on one H200.", "PBEsol single point of the defect in the dipole's cell, on a finer mesh, in our DFT code, 2 runs (745 atoms): 223 to 230 s each on one H100.", "r²SCAN single point of the defect in the dipole's cell, with a search for lower electronic states, in our DFT code (745 atoms): 313 s on one H100.", "r²SCAN single point of the host alone in the dipole's cell, with a search for lower electronic states, in our DFT code (744 atoms): 300 s on one H100.", "RPBE single point of the defect in the dipole's cell, with a search for lower electronic states, in our DFT code (745 atoms): 200 s on one H100.", "RPBE single point of the host alone in the dipole's cell, with a search for lower electronic states, in our DFT code (744 atoms): 197 s on one H200.", "PBEsol relaxation of the host alone in the perfect supercell, with a search for lower electronic states, in our DFT code (288 atoms): 394 s on 32 vCPUs (AMD EPYC).", "PBEsol relaxation of the defect in the perfect supercell, with a search for lower electronic states, in our DFT code (289 atoms): 30 s on one H100.", "PBEsol single point of the host alone in the perfect supercell, on a finer mesh, in our DFT code (288 atoms): 27 s on one H200.", "PBEsol single point of the defect in the perfect supercell, on a finer mesh, in our DFT code (289 atoms): 29 s on one H100.", "r²SCAN single point of the defect in the perfect supercell, with a search for lower electronic states, in our DFT code (289 atoms): 42 s on one H100.", "r²SCAN single point of the host alone in the perfect supercell, with a search for lower electronic states, in our DFT code (288 atoms): 821 s on 32 vCPUs (AMD EPYC).", "RPBE single point of the defect in the perfect supercell, with a search for lower electronic states, in our DFT code (289 atoms): 27 s on one H100.", "RPBE single point of the host alone in the perfect supercell, with a search for lower electronic states, in our DFT code (288 atoms): 510 s on 32 vCPUs (AMD EPYC)."]}